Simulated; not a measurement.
{"property": "segregation of a dopant, solute or vacancy to a planar fault", "host": "SiC", "host_structure": "zinc-blende", "fault": "extrinsic stacking fault on (1 1 1)", "guest": "Te on a site of Si, neutral", "series": ["Guests on sites of Si at the extrinsic stacking fault on (1 1 1) in zinc-blende SiC"], "definition": "A segregation energy is that of the cell with the guest at a site, less that with it at the reference, 11.6 Å from the fault's middle. A negative one means that the fault binds the guest. The record is for this charge alone, which needn't be the stable one.", "method": "r²SCAN, with plane waves and PAW, in a fixed periodic cell of 240 sites, in which the faults lie 25 Å apart and the guest 10.7 Å from its images. The learned potential PET-MAD, which knows no charge, relaxed 24 starts, with the guest or its neighbours pushed off each site. r²SCAN relaxed every atom, from each ideal site, and from six pushes of the guest or a neighbour, shaken and without symmetry. The plane waves faded out smoothly about a cutoff of 390 eV, with Gaussian smearing of 0.01 eV, and energies are taken to zero width. The k-mesh was 2×2×1, shifted off Γ. The DFT code's search for lower electronic states ran on each final structure, and included magnetic ones. HSE06 and PBEsol repeated the main sites as single points on r²SCAN's structures, at 390 and 390 eV. The structures were scaled by 1.000 for PBEsol, which brings the pure host to that functional's own volume. There is no spin–orbit coupling, and no vibration or temperature. Neighbours are listed out to 2.30 Å, or to 1.22 times the nearest one's distance if that is more.", "known_errors": "No segregation energy has been checked against a measurement. Wider or longer cells moved ten guests' energies by 0.003 eV (3%) on average, and at most by 0.019. A search with about three times the starts, and harder shakes, changed one of 32 cases drawn at random by over 0.01 eV: an interstitial H, by 0.08. None of those guests had a lone pair.", "doubts": ["Some of these results are doubtful; see the notes after them."], "segregation_energy_on_the_site_nearest_the_fault's_middle_eV": {"r2SCAN": 0.531, "HSE06": 0.477, "PBEsol": 0.753}, "agreement": "The methods agree on the sign. They span 0.276, or 47% of their mean size.", "lowest_site_near_the_fault": {"height_ang": 4.09, "segregation_energy_eV": {"r2SCAN": 0.415, "HSE06": 0.372, "PBEsol": 0.636}}, "sites": [{"height_ang": -0.95, "segregation_energy_eV": {"r2SCAN": 0.531, "HSE06": 0.477, "PBEsol": 0.753}, "r2SCAN": {"without_the_guest": {"stacking": "cubic", "neighbours_ang": "4 C at 1.885", "bader_charge_e": 2.9}, "neighbours_ang": "1 C at 2.117, 2 C at 2.133, 1 C at 2.193", "move_off_the_site_ang": 0.32, "bader_charge_e": 1.26, "gap_on_a_mesh_that_misses_the_band_edges_eV": 0.32}}, {"height_ang": 1.57, "segregation_energy_eV": {"r2SCAN": 0.523, "HSE06": 0.462, "PBEsol": 0.795}, "r2SCAN": {"without_the_guest": {"stacking": "hexagonal", "neighbours_ang": "3 C at 1.888, 1 C at 1.893", "bader_charge_e": 2.88}, "neighbours_ang": "3 C at 2.104, 1 C at 2.257", "move_off_the_site_ang": 0.35, "bader_charge_e": 1.19, "gap_on_a_mesh_that_misses_the_band_edges_eV": 0.26}}, {"height_ang": -3.47, "segregation_energy_eV": {"r2SCAN": 0.509}, "r2SCAN": {"without_the_guest": {"stacking": "hexagonal", "neighbours_ang": "3 C at 1.888, 1 C at 1.893", "bader_charge_e": 2.88}, "neighbours_ang": "2 C at 2.098, 1 C at 2.103, 1 C at 2.240", "move_off_the_site_ang": 0.35, "bader_charge_e": 1.22, "gap_on_a_mesh_that_misses_the_band_edges_eV": 0.34}}, {"height_ang": 4.09, "segregation_energy_eV": {"r2SCAN": 0.415, "HSE06": 0.372, "PBEsol": 0.636}, "r2SCAN": {"without_the_guest": {"stacking": "cubic", "neighbours_ang": "4 C at 1.885", "bader_charge_e": 2.9}, "neighbours_ang": "1 C at 2.097, 2 C at 2.110, 1 C at 2.212", "move_off_the_site_ang": 0.33, "bader_charge_e": 1.26, "gap_on_a_mesh_that_misses_the_band_edges_eV": 0.28}}, {"height_ang": -11.01, "segregation_energy_eV": {"r2SCAN": 0.012}, "r2SCAN": {"without_the_guest": {"stacking": "cubic", "neighbours_ang": "4 C at 1.886", "bader_charge_e": 2.89}, "neighbours_ang": "4 C at 2.056", "move_off_the_site_ang": 0.0, "bader_charge_e": 1.55, "gap_on_a_mesh_that_misses_the_band_edges_eV": 0.0}}, {"height_ang": 11.64, "role": "the reference", "stands_at_eV": 0.0, "r2SCAN": {"without_the_guest": {"stacking": "cubic", "neighbours_ang": "4 C at 1.886", "bader_charge_e": 2.89}, "neighbours_ang": "4 C at 2.056", "move_off_the_site_ang": 0.01, "bader_charge_e": 1.55, "gap_on_a_mesh_that_misses_the_band_edges_eV": 0.0}}], "change_in_the_fault's_energy_for_each_percent_of_those_sites_mJ_per_m2": {"about": "It's an estimate for dilute guests spread at random, with no segregation. One part sums the energies on the 4 atomic planes of Si nearest the fault, and is uncertain by about 0.9, from the reference alone. The other is from the fault's own stress, as each per cent changes the lattice by +0.132%, taken as alike along all axes.", "r2SCAN": 40.1, "its_parts": {"from_the_sites": 38.6, "from_the_lattice": 1.5}}, "relaxation_volume_at_the_reference_from_the_cell's_pressure_r2SCAN_ang3": 8.2, "clean_fault_r2SCAN": {"energy_mJ_per_m2": -1.5, "expansion_along_the_normal_ang": 0.015, "volume_for_each_site_ang3": 10.34}, "perfect_crystal_r2SCAN": {"space_group": "F-43m (216)", "unstrained_cell_to_which_the_indices_refer": {"a_ang": 4.356, "b_ang": 4.356, "c_ang": 4.356, "alpha": 90.0, "beta": 90.0, "gamma": 90.0}, "bulk_modulus_at_fixed_shape_and_sites_GPa": 227, "unstrained_gap_eV": 1.72}, "structures_r2SCAN": {"about": "The atoms are those nearest the guest, in Å from it, with z along the fault's normal.", "cell_ang": [[9.241, -5.336, 0.0], [0.0, 10.671, 0.0], [0.0, 0.0, 25.167]], "at_a_height_of_-0.95_ang": ["Te 0.000 0.000 0.000", "C -0.351 -0.203 2.078", "C 1.499 -1.230 -0.889", "C -0.316 1.913 -0.889", "C -1.788 -1.032 -0.739", "Si 1.277 0.737 2.439", "Si 1.297 2.554 -0.122", "Si 2.860 -0.154 -0.122", "Si 1.321 -2.894 -0.126", "Si -1.846 2.591 -0.126", "Si -0.289 -1.991 2.486", "Si -1.869 0.745 2.486", "Si 1.332 -1.075 -2.716", "Si -0.265 1.691 -2.716", "C -0.233 -0.135 -3.265", "C 1.257 2.514 1.775", "C 2.805 -0.169 1.775", "Si -1.780 -2.823 -0.101", "Si -3.335 -0.130 -0.101", "C 2.819 1.628 -0.763", "Si -1.777 -1.026 -2.650"], "at_the_reference": ["Te 0.000 0.000 0.000", "C 0.011 0.006 2.055", "C 1.680 0.970 -0.682", "C -0.007 -1.935 -0.693", "C -1.680 0.961 -0.693", "Si -1.581 -0.913 2.562", "Si 1.586 -2.717 0.008", "Si -1.560 2.732 0.008", "Si -1.589 -2.719 0.008", "Si -3.149 -0.017 0.008", "Si 1.563 2.736 0.012", "Si 3.151 -0.015 0.012", "Si 1.561 0.901 -2.588", "Si 1.598 -0.913 2.564", "Si 0.008 1.840 2.564", "Si -0.004 -1.806 -2.593", "Si -1.566 0.899 -2.593"]}, "notes_on_the_results": {"doubts": ["In HSE06 the DFT code warned of excitonic_instability. That is a numerical caution on a cell with little or no gap, and not a finding.", "At some sites the cell has almost no gap, so a level is partly filled, and the guest needn't have the cell's charge.", "The lowest form found isn't the same at every site, so a lower one may have been missed at some."]}, "run_times": ["r²SCAN relaxation of the perfect crystal, in the DFT code (2 atoms): 8 s on 8 vCPUs (AMD EPYC).", "r²SCAN relaxation of a fault, with single points of it and of the perfect crystal, in the DFT code (20 atoms): 52 s on 16 vCPUs (Intel Xeon 6975P-C).", "a search of a guest's sites and forms on the learned potential PET-MAD (240 atoms): 118 s on 16 vCPUs (Intel Xeon).", "r²SCAN runs of the wide cell without a guest, in the DFT code, 2 runs (240 atoms): 17 to 117 s each on 16 vCPUs (AMD EPYC 9755).", "r²SCAN relaxation and single point of a guest at one site, in the DFT code, 42 runs (240 atoms): 148 to 898 s each on 16 vCPUs (AMD EPYC, Intel Xeon).", "HSE06 single points on r²SCAN's structures, in the DFT code (240 atoms): 48 s on one H100.", "PBEsol search for the perfect crystal's volume, in the DFT code (2 atoms): 3 s on 8 vCPUs (AMD EPYC).", "PBEsol single points on r²SCAN's structures, in the DFT code, 4 runs (240 atoms): 130 to 266 s each on 16 vCPUs (AMD EPYC 9755, Intel Xeon, Intel Xeon 6975P-C)."]}